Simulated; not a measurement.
{"material": "C2/m HgCdO₂(100) on C2/c Y₂SiO₅(10-1)", "family": "junctions of semiconductors and insulators", "design": {"substrate": "Y2SiO5", "film": "HgCdO2", "fit": 1}, "method": "One abrupt interface between two stoichiometric slabs in vacuum, at 0 K, with the film strained to the substrate. Indices are on the axes of each space group's standard setting. Each crystal was relaxed beforehand in r²SCAN+rVV10 in VASP. The learned potential PET-MAD ranked its faces and endings, and with D3 chose the arrangement, and but for magnetic metals and some other magnets set the film's thinning and inner displacements and each slab's far face, which DFT holds as they are. r²SCAN+rVV10 in our DFT code (PAW, 480 eV, dipole correction) relaxed up to 6 Å on each side of the interface, and the same atoms of each slab alone, for up to three pairs of endings. The values are those of the pair with the highest work of separation less the cost of its two cuts, which is the potential's less what the bare slabs gain in DFT. Band edges are those of the unstrained bulk crystals in HSE06, plus any spin–orbit shift from r²SCAN in VASP, lined up by the atoms' potentials in each slab's middle, and followed to the interface along any field there.", "check_against_measurements": {"summary": "The valence offsets were compared with published measurements on 103 pairs, whatever face was measured, and the conduction offsets on 40, many of them derived from measured gaps. They were 0.91 and 0.93 eV off (root mean square). Half of the valence offsets were within 0.38 eV, but 19 missed by over 1 eV, and the worst by 3.9 eV. Sorted afterwards, those with a face that is said to be made neutral by a partly filled plane, or with a warning of a field, did no better than predicting no change, and those with a gap of over 6 eV were about 1.2 eV off. The work and the dipole are unchecked. About a fifth of the library was added after this comparison: most of its magnets, ordered alloys and semimetals, every crystal of over 24 atoms, and those with Pr, Nd or a noble gas.", "properties": {"valence offset": {"bar": "missed, with a mean error in a change of 0.92 eV, against a bar of 0.35 and 1.76 for predicting no change", "least_change_taken_as_resolved": "0.95 eV"}, "conduction offset": {"bar": "missed, with a mean error in a change of 0.70 eV, against a bar of 0.35 and 1.42 for predicting no change", "least_change_taken_as_resolved": "0.95 eV"}}}, "known_limit": "Our DFT code often warns that a k-mesh, which is shifted off Γ, lacks the crystal's symmetry. For 107 bulk crystals with that warning, the HSE06 gaps were within 0.1 eV of VASP's. Its effect on the slabs is untested.", "warnings": ["Only those faces of Y₂SiO₅ that have small cells were tried, so it may have one of lower energy.", "Nothing tests how far the two crystals would react in time, or whether this interface could be grown. Other faces, endings or oxygen contents can give very different values."], "substrate": {"formula": "Y2SiO5", "space_group": "C2/c", "lattice_lengths_A": [14.412, 6.704, 10.377], "face": "(10-1)", "cells_in_the_ending": 1, "outer_planes_before_relaxing": "O₂, Y₂O₂ at 0.4 Å, Si₂O₂ at 1.2 Å, Y₂O₂ at 1.8 Å", "on_the_relaxed_bare_face": "each element's outermost atom lies at a depth of 0.0 Å for O, 0.6 Å for Y and 1.1 Å for Si", "hse06_gap_eV": 6.56, "r2scan_rvv10_gap_without_spin_orbit_coupling_eV": 5.42, "spin_orbit_coupling_included": true, "bare_ionisation_energy_eV": 7.17, "bare_electron_affinity_eV": 0.61}, "film": {"formula": "HgCdO2", "space_group": "C2/m", "lattice_lengths_A": [6.019, 3.463, 6.466], "face": "(100)", "cells_in_the_ending": 1, "outer_planes_before_relaxing": "O, HgCd at 0.7 Å, O at 1.4 Å, O at 2.9 Å", "on_the_relaxed_bare_face": "each element's outermost atom lies at a depth of 0.0 Å for O, 0.7 Å for Hg and 0.8 Å for Cd", "note": "The lattice lengths are the unstrained crystal's, and the bare levels the strained film's.", "hse06_gap_eV": 1.85, "r2scan_rvv10_gap_without_spin_orbit_coupling_eV": 0.79, "spin_orbit_coupling_included": true, "bare_ionisation_energy_eV": 6.78, "bare_electron_affinity_eV": 4.93}, "fit": "4 cells of HgCdO₂(100) on 1 of Y₂SiO₅(10-1), with [010] along [010], in 83.7 Å² and 256 atoms; the film is strained by −3.2% and −3.4% in the plane and +4.5% along its normal", "values": {"valence_offset_eV": 0.7, "conduction_offset_eV": -4.0, "work_of_separation_J_per_m2": 1.18, "shortest_distance_across_A": 2.18, "interface_dipole_eV": 0.32, "alignment": "straddling (type I), with the lower conduction edge in HgCdO₂ and the higher valence edge in HgCdO₂"}, "standard_errors": {}, "definitions": {"valence_offset_eV": "The film's valence edge less the substrate's.", "conduction_offset_eV": "The film's conduction edge less the substrate's.", "work_of_separation_J_per_m2": "The energy to part the interface into two relaxed slabs, with the film still strained.", "shortest_distance_across_A": "The shortest distance between an atom of the substrate and one of the film.", "interface_dipole_eV": "How far joining raises the film's levels against the substrate's, from where a common vacuum level puts them."}, "search": ["the learned potential PET-MAD, with D3's dispersion, relaxed 32 placings of 2 pairs of endings, and has a work of separation of 1.22 J/m² for this one", "Y₂SiO₅ ends, before relaxing and in one cell of its face, in O₂, Y₂O₂ at 0.4 Å, Si₂O₂ at 1.2 Å, Y₂O₂ at 1.8 Å", "HgCdO₂ ends, before relaxing and in one cell of its face, in O, HgCd at 0.7 Å, O at 1.4 Å, O at 2.9 Å"], "other_endings": ["in the same DFT with Y₂SiO₅ ending in O₄, Y₂ at 0.4 Å, Si₂O₂ at 1.0 Å, Y₂O₂ at 1.7 Å, which ranks 0.15 J/m² behind: valence offset +0.85 eV, conduction offset −3.86 eV, dipole −0.54 eV and work of separation 0.90 J/m², with a bare ionisation energy of 8.18 eV for Y₂SiO₅ and Cd–O nearest across (its joined cell's furthest atom, of O, moved 0.87 Å)"], "bonding": "shortest distance across 2.18 Å (Cd–O, the film's atom first); contacts within 1.17 times their covalent radii and 0.7 Å of both atoms' shortest: Cd–O 2.4 per nm² at 2.18 Å, O–Y 4.8 per nm² at 2.36–2.40 Å", "structure": {"cell_A": [[6.704, 0.0, 0.0], [0.0, 12.488, 0.0], [0.0, 0.0, 57.6]], "symbols": "O O O O Y Y Si Si O O Y Y O O O O O O O O Y Y O O Si Si Y Y O O O O O O O O Y Y Si Si O O Y Y O O O O O O O O Y Y O O Si Si Y Y O O O O O O O O Y Y Si Si O O Y Y O O O O O O O O Y Y O O Si Si Y Y O O O O O O O O Y Y Si Si O O Y Y O O O O O O O O Y Y O O Si Si Y Y O O O O O Hg Cd O O Hg Cd O O Hg Cd O O Hg Cd O O Hg Cd O O Hg Cd O O Hg Cd O O Hg Cd O O Hg Cd O O Hg Cd O O Hg Cd O O Hg Cd O O Hg Cd O O Hg Cd O O Hg Cd O O Hg Cd O O Hg Cd O O Hg Cd O O Hg Cd O O Hg Cd O O Hg Cd O O Hg Cd O O Hg Cd O O Hg Cd O O Hg Cd O O Hg Cd O O Hg Cd O O Hg Cd O O Hg Cd O O Hg Cd O O Hg Cd O O Hg Cd O", "substrate_atoms": 128, "positions_from_the_learned_potential_A": [[6.11, 12.44, 6.99], [3.95, 6.2, 6.99], [1.37, 5.32, 7.43], [1.98, 11.56, 7.43], [4.15, 11.78, 7.57], [5.9, 5.54, 7.58], [2.78, 5.9, 8.06], [0.57, 12.14, 8.06], [6.0, 3.56, 8.18], [4.06, 9.8, 8.19], [1.89, 9.42, 8.69], [1.46, 3.18, 8.69], [3.22, 4.62, 9.0], [0.14, 10.86, 9.01], [2.46, 7.21, 9.0], [0.9, 0.96, 9.0], [4.38, 12.09, 9.71], [5.68, 5.85, 9.72], [3.31, 2.07, 9.83], [0.04, 8.31, 9.83], [5.1, 9.9, 10.11], [4.96, 3.65, 10.11], [0.61, 3.32, 10.62], [2.74, 9.56, 10.62], [3.93, 0.82, 10.66], [6.12, 7.07, 10.67], [2.55, 7.39, 11.29], [0.8, 1.15, 11.29], [5.23, 1.47, 11.42], [4.82, 7.71, 11.43], [0.48, 6.57, 11.79], [2.87, 0.33, 11.78], [2.92, 5.27, 12.03], [0.43, 11.52, 12.02], [4.77, 10.41, 12.43], [5.29, 4.16, 12.43], [0.85, 4.43, 12.5], [2.5, 10.67, 12.5], [6.09, 11.03, 13.17], [3.96, 4.79, 13.17], [2.7, 8.52, 13.24], [0.65, 2.27, 13.24], [5.06, 1.94, 13.72], [4.99, 8.19, 13.72], [0.01, 9.72, 13.91], [3.34, 3.47, 13.91], [5.72, 12.25, 14.17], [4.33, 6.0, 14.17], [0.98, 4.72, 14.75], [2.37, 10.96, 14.75], [6.7, 7.25, 15.0], [3.36, 1.0, 15.0], [1.64, 2.53, 15.19], [1.71, 8.78, 15.19], [4.0, 8.45, 15.67], [6.06, 2.2, 15.67], [0.61, 5.93, 15.75], [2.74, 12.18, 15.75], [5.86, 0.05, 16.42], [4.2, 6.29, 16.42], [1.94, 6.56, 16.49], [1.41, 0.31, 16.49], [3.79, 11.69, 16.89], [6.27, 5.44, 16.89], [6.27, 10.4, 17.09], [3.79, 4.16, 17.09], [1.41, 3.05, 17.49], [1.94, 9.29, 17.49], [4.2, 9.55, 17.57], [5.86, 3.31, 17.57], [2.74, 3.67, 18.24], [0.61, 9.91, 18.24], [6.06, 1.16, 18.31], [4.0, 7.4, 18.31], [1.71, 7.07, 18.79], [1.64, 0.82, 18.79], [3.36, 2.36, 18.98], [6.7, 8.6, 18.98], [2.37, 4.89, 19.23], [0.98, 11.13, 19.23], [4.33, 9.84, 19.82], [5.72, 3.6, 19.82], [3.34, 12.37, 20.07], [0.01, 6.13, 20.07], [4.99, 7.66, 20.26], [5.06, 1.41, 20.26], [0.65, 1.08, 20.74], [2.7, 7.33, 20.74], [3.96, 11.06, 20.81], [6.09, 4.81, 20.81], [2.53, 5.21, 21.57], [0.82, 11.45, 21.57], [5.29, 11.66, 21.54], [4.77, 5.43, 21.54], [0.44, 4.34, 21.94], [2.91, 10.59, 21.94], [2.82, 3.04, 22.32], [0.53, 9.29, 22.36], [4.92, 8.06, 22.5], [5.14, 1.81, 22.49], [0.72, 2.23, 22.68], [2.63, 8.47, 22.68], [6.04, 8.88, 23.36], [4.01, 2.63, 23.32], [2.82, 6.37, 23.43], [0.53, 0.13, 23.43], [4.85, 12.25, 23.96], [5.19, 6.01, 23.98], [6.47, 7.9, 24.59], [3.56, 1.67, 24.55], [5.32, 10.1, 24.09], [4.73, 3.86, 24.05], [0.75, 2.48, 24.92], [2.56, 8.72, 24.9], [0.47, 5.2, 24.91], [2.87, 11.44, 24.87], [1.17, 0.31, 25.56], [2.16, 6.56, 25.57], [4.16, 5.77, 25.86], [5.86, 12.06, 25.84], [0.7, 3.85, 25.79], [2.62, 10.1, 25.75], [5.85, 9.72, 26.26], [4.16, 3.45, 26.18], [2.1, 4.12, 26.58], [1.22, 10.4, 26.52], [3.78, 9.99, 26.85], [6.21, 3.76, 26.87], [3.33, 2.16, 50.61], [3.33, 3.97, 49.88], [1.65, 0.97, 49.8], [3.33, 12.05, 49.15], [1.65, 1.6, 47.61], [1.65, 3.39, 46.81], [3.32, 0.25, 46.88], [1.65, 5.19, 46.03], [3.32, 1.12, 44.72], [3.32, 2.87, 43.86], [1.64, 12.24, 43.86], [3.32, 4.63, 43.0], [1.64, 0.39, 41.67], [1.64, 2.15, 40.82], [3.32, 5.27, 40.82], [1.65, 3.9, 39.96], [3.32, 12.16, 38.62], [3.32, 1.42, 37.77], [1.64, 4.54, 37.77], [3.32, 3.17, 36.91], [1.64, 5.19, 35.58], [1.64, 0.7, 34.72], [3.32, 3.82, 34.72], [1.65, 2.45, 33.87], [3.16, 4.62, 32.53], [3.33, 0.14, 31.72], [1.43, 3.26, 31.79], [3.12, 1.94, 30.96], [1.21, 3.99, 29.66], [1.62, 11.94, 28.78], [2.72, 2.58, 28.86], [1.18, 1.16, 27.81], [3.33, 8.4, 50.61], [3.33, 10.22, 49.88], [1.65, 7.22, 49.8], [3.33, 5.81, 49.15], [1.65, 7.84, 47.61], [1.65, 9.63, 46.81], [3.32, 6.5, 46.88], [1.65, 11.44, 46.03], [3.32, 7.36, 44.72], [3.32, 9.12, 43.86], [1.64, 5.99, 43.86], [3.32, 10.87, 43.0], [1.64, 6.64, 41.67], [1.64, 8.39, 40.82], [3.32, 11.51, 40.82], [1.65, 10.14, 39.96], [3.32, 5.91, 38.62], [3.32, 7.67, 37.77], [1.64, 10.79, 37.77], [3.32, 9.42, 36.91], [1.64, 11.43, 35.58], [1.64, 6.94, 34.72], [3.32, 10.06, 34.72], [1.65, 8.69, 33.87], [3.56, 10.84, 32.54], [3.4, 6.38, 31.66], [1.87, 9.51, 31.78], [3.6, 8.18, 30.87], [2.14, 10.22, 29.65], [1.72, 5.71, 28.8], [3.85, 8.94, 28.77], [2.15, 7.4, 27.81], [6.68, 2.16, 50.61], [6.68, 3.97, 49.88], [5.0, 0.97, 49.8], [6.68, 12.05, 49.15], [5.0, 1.6, 47.61], [5.0, 3.39, 46.81], [6.67, 0.25, 46.88], [5.0, 5.19, 46.03], [6.67, 1.12, 44.72], [6.67, 2.87, 43.86], [5.0, 12.24, 43.86], [6.68, 4.63, 43.0], [4.99, 0.39, 41.67], [4.99, 2.15, 40.82], [6.67, 5.27, 40.82], [5.0, 3.9, 39.96], [6.67, 12.16, 38.62], [6.67, 1.42, 37.77], [5.0, 4.54, 37.77], [6.68, 3.17, 36.91], [4.99, 5.19, 35.58], [4.99, 0.7, 34.72], [6.67, 3.82, 34.72], [5.0, 2.45, 33.87], [6.45, 4.61, 32.55], [6.61, 0.14, 31.66], [4.79, 3.3, 31.69], [6.42, 1.94, 30.88], [4.45, 4.26, 29.14], [4.96, 12.31, 28.17], [6.21, 2.69, 28.78], [4.35, 1.72, 27.71], [6.68, 8.4, 50.61], [6.68, 10.22, 49.88], [5.0, 7.22, 49.8], [6.68, 5.81, 49.15], [5.0, 7.84, 47.61], [5.0, 9.63, 46.81], [6.67, 6.5, 46.88], [5.0, 11.44, 46.03], [6.67, 7.36, 44.72], [6.67, 9.12, 43.86], [5.0, 5.99, 43.86], [6.68, 10.87, 43.0], [4.99, 6.64, 41.67], [4.99, 8.39, 40.82], [6.67, 11.51, 40.82], [5.0, 10.14, 39.96], [6.67, 5.91, 38.62], [6.67, 7.67, 37.77], [5.0, 10.79, 37.77], [6.68, 9.42, 36.91], [4.99, 11.43, 35.58], [4.99, 6.94, 34.72], [6.67, 10.06, 34.72], [5.0, 8.69, 33.87], [0.13, 10.85, 32.5], [6.68, 6.38, 31.72], [5.21, 9.48, 31.76], [0.17, 8.19, 30.95], [5.68, 10.5, 28.75], [5.1, 6.01, 28.32], [0.63, 8.8, 28.85], [5.66, 7.89, 27.74]], "relaxed_positions_A": [[6.11, 12.44, 6.99], [3.95, 6.2, 6.99], [1.37, 5.32, 7.43], [1.98, 11.56, 7.43], [4.15, 11.78, 7.57], [5.9, 5.54, 7.58], [2.78, 5.9, 8.06], [0.57, 12.14, 8.06], [6.0, 3.56, 8.18], [4.06, 9.8, 8.19], [1.89, 9.42, 8.69], [1.46, 3.18, 8.69], [3.22, 4.62, 9.0], [0.14, 10.86, 9.01], [2.46, 7.21, 9.0], [0.9, 0.96, 9.0], [4.38, 12.09, 9.71], [5.68, 5.85, 9.72], [3.31, 2.07, 9.83], [0.04, 8.31, 9.83], [5.1, 9.9, 10.11], [4.96, 3.65, 10.11], [0.61, 3.32, 10.62], [2.74, 9.56, 10.62], [3.93, 0.82, 10.66], [6.12, 7.07, 10.67], [2.55, 7.39, 11.29], [0.8, 1.15, 11.29], [5.23, 1.47, 11.42], [4.82, 7.71, 11.43], [0.48, 6.57, 11.79], [2.87, 0.33, 11.78], [2.92, 5.27, 12.03], [0.43, 11.52, 12.02], [4.77, 10.41, 12.43], [5.29, 4.16, 12.43], [0.85, 4.43, 12.5], [2.5, 10.67, 12.5], [6.09, 11.03, 13.17], [3.96, 4.79, 13.17], [2.7, 8.52, 13.24], [0.65, 2.27, 13.24], [5.06, 1.94, 13.72], [4.99, 8.19, 13.72], [0.01, 9.72, 13.91], [3.34, 3.47, 13.91], [5.72, 12.25, 14.17], [4.33, 6.0, 14.17], [0.98, 4.72, 14.75], [2.37, 10.96, 14.75], [6.7, 7.25, 15.0], [3.36, 1.0, 15.0], [1.64, 2.53, 15.19], [1.71, 8.78, 15.19], [4.0, 8.45, 15.67], [6.06, 2.2, 15.67], [0.61, 5.93, 15.75], [2.74, 12.18, 15.75], [5.86, 0.05, 16.42], [4.2, 6.29, 16.42], [1.94, 6.56, 16.49], [1.41, 0.31, 16.49], [3.79, 11.69, 16.89], [6.27, 5.44, 16.89], [6.27, 10.4, 17.09], [3.79, 4.16, 17.09], [1.41, 3.05, 17.49], [1.94, 9.29, 17.49], [4.2, 9.55, 17.57], [5.86, 3.31, 17.57], [2.74, 3.67, 18.24], [0.61, 9.91, 18.24], [6.06, 1.16, 18.31], [4.0, 7.4, 18.31], [1.71, 7.07, 18.79], [1.64, 0.82, 18.79], [3.36, 2.36, 18.98], [6.7, 8.6, 18.98], [2.37, 4.89, 19.23], [0.98, 11.13, 19.23], [4.33, 9.84, 19.82], [5.72, 3.6, 19.82], [3.34, 12.37, 20.07], [0.01, 6.13, 20.07], [4.99, 7.66, 20.26], [5.06, 1.41, 20.26], [0.65, 1.08, 20.74], [2.7, 7.33, 20.74], [3.96, 11.06, 20.81], [6.09, 4.81, 20.81], [2.53, 5.21, 21.53], [0.82, 11.46, 21.54], [5.29, 11.66, 21.56], [4.77, 5.42, 21.56], [0.44, 4.35, 21.96], [2.91, 10.59, 21.96], [2.82, 3.03, 22.31], [0.53, 9.28, 22.31], [4.91, 8.02, 22.5], [5.15, 1.78, 22.5], [0.73, 2.23, 22.66], [2.62, 8.47, 22.66], [6.04, 8.86, 23.31], [4.01, 2.62, 23.3], [2.82, 6.37, 23.43], [0.52, 0.13, 23.43], [4.87, 12.24, 23.95], [5.18, 6.0, 23.95], [6.51, 7.91, 24.55], [3.54, 1.67, 24.55], [5.32, 10.1, 24.04], [4.73, 3.86, 24.04], [0.73, 2.49, 24.91], [2.61, 8.74, 24.91], [0.47, 5.21, 24.92], [2.88, 11.46, 24.92], [1.18, 0.33, 25.54], [2.16, 6.58, 25.54], [4.16, 5.76, 25.86], [5.89, 12.0, 25.86], [0.68, 3.86, 25.79], [2.66, 10.11, 25.79], [5.9, 9.68, 26.14], [4.14, 3.44, 26.14], [2.09, 4.08, 26.61], [1.25, 10.33, 26.6], [3.86, 10.03, 26.86], [6.18, 3.78, 26.86], [3.35, 2.09, 50.51], [3.35, 3.91, 49.78], [1.67, 0.91, 49.7], [3.35, 11.99, 49.05], [1.67, 1.53, 47.51], [1.67, 3.32, 46.71], [3.34, 0.19, 46.78], [1.67, 5.13, 45.93], [3.34, 1.06, 44.62], [3.34, 2.81, 43.76], [1.67, 12.17, 43.76], [3.34, 4.56, 42.9], [1.66, 0.33, 41.57], [1.66, 2.08, 40.71], [3.34, 5.2, 40.71], [1.67, 3.84, 39.86], [3.34, 12.09, 38.52], [3.34, 1.36, 37.67], [1.67, 4.48, 37.67], [3.34, 3.11, 36.81], [1.66, 5.12, 35.48], [1.66, 0.63, 34.62], [3.34, 3.75, 34.62], [1.67, 2.38, 33.76], [3.15, 4.6, 32.47], [3.34, 0.13, 31.65], [1.43, 3.25, 31.71], [3.11, 1.94, 30.89], [1.2, 4.0, 29.61], [1.62, 11.96, 28.76], [2.73, 2.61, 28.8], [1.18, 1.18, 27.79], [3.35, 8.33, 50.51], [3.35, 10.15, 49.78], [1.67, 7.15, 49.7], [3.35, 5.75, 49.05], [1.67, 7.78, 47.51], [1.67, 9.57, 46.71], [3.34, 6.43, 46.78], [1.67, 11.37, 45.93], [3.34, 7.3, 44.62], [3.34, 9.05, 43.76], [1.67, 5.93, 43.76], [3.34, 10.8, 42.9], [1.66, 6.57, 41.57], [1.66, 8.33, 40.71], [3.34, 11.45, 40.71], [1.67, 10.08, 39.86], [3.34, 5.85, 38.52], [3.34, 7.6, 37.67], [1.67, 10.72, 37.67], [3.34, 9.35, 36.81], [1.66, 11.37, 35.48], [1.66, 6.88, 34.62], [3.34, 10.0, 34.62], [1.67, 8.63, 33.76], [3.59, 10.84, 32.48], [3.42, 6.37, 31.61], [1.91, 9.49, 31.71], [3.63, 8.17, 30.82], [2.13, 10.24, 29.61], [1.72, 5.72, 28.76], [3.83, 8.9, 28.73], [2.16, 7.42, 27.79], [6.7, 2.09, 50.51], [6.7, 3.91, 49.78], [5.02, 0.91, 49.7], [6.7, 11.99, 49.05], [5.02, 1.53, 47.51], [5.02, 3.32, 46.71], [6.7, 0.19, 46.78], [5.02, 5.13, 45.93], [6.69, 1.06, 44.62], [6.69, 2.81, 43.76], [5.02, 12.17, 43.76], [6.7, 4.56, 42.9], [5.01, 0.33, 41.57], [5.02, 2.08, 40.71], [6.69, 5.2, 40.71], [5.02, 3.84, 39.86], [6.69, 12.09, 38.52], [6.69, 1.36, 37.67], [5.02, 4.48, 37.67], [6.7, 3.11, 36.81], [5.01, 5.12, 35.48], [5.02, 0.63, 34.62], [6.69, 3.75, 34.62], [5.02, 2.38, 33.76], [6.44, 4.59, 32.48], [6.62, 0.12, 31.61], [4.79, 3.32, 31.57], [6.4, 1.93, 30.82], [4.47, 4.27, 29.17], [4.93, 12.25, 28.25], [6.21, 2.65, 28.73], [4.36, 1.65, 27.67], [6.7, 8.33, 50.51], [6.7, 10.15, 49.78], [5.02, 7.15, 49.7], [6.7, 5.75, 49.05], [5.02, 7.78, 47.51], [5.02, 9.57, 46.71], [6.7, 6.43, 46.78], [5.02, 11.37, 45.93], [6.69, 7.3, 44.62], [6.69, 9.05, 43.76], [5.02, 5.93, 43.76], [6.7, 10.8, 42.9], [5.01, 6.57, 41.57], [5.02, 8.33, 40.71], [6.69, 11.45, 40.71], [5.02, 10.08, 39.86], [6.69, 5.85, 38.52], [6.69, 7.6, 37.67], [5.02, 10.72, 37.67], [6.7, 9.35, 36.81], [5.01, 11.37, 35.48], [5.02, 6.88, 34.62], [6.69, 10.0, 34.62], [5.02, 8.63, 33.76], [0.18, 10.84, 32.47], [6.7, 6.37, 31.65], [5.25, 9.57, 31.57], [0.22, 8.18, 30.89], [5.57, 10.51, 29.17], [5.11, 6.0, 28.26], [0.6, 8.85, 28.8], [5.68, 7.9, 27.67]], "largest_force_eV_per_A": 0.064}, "run_times": ["structure search with the learned potential PET-MAD and D3 (256 atoms): 805 s on 16 vCPUs (AMD EPYC).", "r²SCAN+rVV10 potentials and edges of a bulk crystal in our DFT code, 2 runs (4 to 32 atoms): 4 to 22 s each on 16 vCPUs (AMD EPYC, Intel Xeon).", "HSE06 band edges of a bulk crystal in our DFT code (32 atoms): 7 s on 60 vCPUs (AMD EPYC).", "HSE06 band edges of a bulk crystal in our DFT code (4 atoms): 6 s on 16 vCPUs (AMD EPYC).", "r²SCAN+rVV10 relaxation of a slab in our DFT code, 5 runs (128 to 256 atoms): 162 to 3,080 s each on 16 vCPUs (AMD EPYC).", "r²SCAN+rVV10 single point of a slab in our DFT code, 5 runs (128 to 256 atoms): 51 to 564 s each on 16 vCPUs (AMD EPYC)."]}